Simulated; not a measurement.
{"series": "Adsorption of AcOH on bixbyite In₂O₃(111)", "what_changes": "how the surface is ended", "about": "These values are gathered from the members' own records, and the series may have further members that aren't given here. A pair of members is compared in the methods that have both. The methods disagree on it if two put it in opposite orders, each by more than any stated margin, and it's otherwise too close to tell if one is within that margin. Signs are counted likewise. A percentage is null where the mean size is within the margin. Agreement between methods doesn't show that they're right.", "quantities": [{"quantity": "adsorption energy, in eV", "methods_and_checks": ["Plane-wave PAW DFT, with one adsorbate in a periodic slab's cell. A learned potential proposed the poses, r²SCAN+rVV10 relaxed the best, and the other functionals took its lowest structure, which they relaxed again on metals and left as it was elsewhere, so another form may be lower in them. Each value is for the lowest structure found in which the adsorbate stays whole, counted from the clean slab and the free adsorbate, and is negative for binding. A member that reacted in every start, or in effect in its lowest structure, is missing. Reactions weren't searched for and no barrier was calculated, so a member with no remark on a lower product may be only metastable too. Members can also differ in their cell, as each one's coverage shows, and unlike surfaces in their slab's thickness and in how fully they're ended."], "members": [{"member": "bare bixbyite In₂O₃(111)", "note": "0.6 per nm²; O bonded to the surface's In at 2.10 Å, hydrogen-bonded; the search also met a lower product of a reaction, at -2.74 eV in r²SCAN+rVV10", "r²SCAN+rVV10": -1.12, "rev-vdW-DF2": -0.78, "RPBE-D3": -0.49, "HSE06-D3": -1.1, "ωB97M-V": -1.18}, {"member": "fluorinated bixbyite In₂O₃(111), with 3.4 bridging F per nm²", "note": "0.6 per nm²; O bonded to the surface's In at 2.20 Å, hydrogen-bonded; its class is unchecked against measurements", "r²SCAN+rVV10": -1.59, "rev-vdW-DF2": -1.36, "RPBE-D3": -1.16, "HSE06-D3": -1.52, "ωB97M-V": -1.49}, {"member": "fluorinated bixbyite In₂O₃(111), with 10.1 F per nm²", "note": "0.6 per nm²; O bonded to the surface's In at 2.16 Å, hydrogen-bonded; its class is unchecked against measurements", "r²SCAN+rVV10": -1.64, "rev-vdW-DF2": -1.36, "RPBE-D3": -1.1, "HSE06-D3": -1.54, "ωB97M-V": -1.62}, {"member": "hydroxylated bixbyite In₂O₃(111), with 3.4 bridging OH per nm²", "note": "0.6 per nm²; O bonded to the surface's In at 2.29 Å, hydrogen-bonded; the search also met a lower product of a reaction, at -1.94 eV in r²SCAN+rVV10; its class is unchecked against measurements", "r²SCAN+rVV10": -1.25, "rev-vdW-DF2": -1.04, "RPBE-D3": -0.93, "HSE06-D3": -1.19, "ωB97M-V": -1.15}], "agreement": {"margin": 0.05, "all methods": {"on_each_member's_sign": {"agree": 4, "disagree": 0}, "on_each_pair's_order": {"agree": 4, "disagree": 1, "too_close_to_tell": 1}}, "rev-vdW-DF2 against r²SCAN+rVV10": {"on_each_member's_sign": {"agree": 4, "disagree": 0}, "on_each_pair's_order": {"agree": 5, "disagree": 0, "too_close_to_tell": 1}, "mean_difference": 0.265, "mean_absolute_difference_as_percent_of_the_mean_size": 18.9, "mean_absolute_difference_in_changes_between_members_as_percent_of_their_mean_size": 23.2}, "RPBE-D3 against r²SCAN+rVV10": {"on_each_member's_sign": {"agree": 4, "disagree": 0}, "on_each_pair's_order": {"agree": 5, "disagree": 0, "too_close_to_tell": 1}, "mean_difference": 0.48, "mean_absolute_difference_as_percent_of_the_mean_size": 34.3, "mean_absolute_difference_in_changes_between_members_as_percent_of_their_mean_size": 54.7}, "HSE06-D3 against r²SCAN+rVV10": {"on_each_member's_sign": {"agree": 4, "disagree": 0}, "on_each_pair's_order": {"agree": 5, "disagree": 0, "too_close_to_tell": 1}, "mean_difference": 0.0625, "mean_absolute_difference_as_percent_of_the_mean_size": 4.5, "mean_absolute_difference_in_changes_between_members_as_percent_of_their_mean_size": 13.2}, "ωB97M-V against r²SCAN+rVV10": {"on_each_member's_sign": {"agree": 4, "disagree": 0}, "on_each_pair's_order": {"agree": 4, "disagree": 0, "too_close_to_tell": 2}, "mean_difference": 0.04, "mean_absolute_difference_as_percent_of_the_mean_size": 5.0, "mean_absolute_difference_in_changes_between_members_as_percent_of_their_mean_size": 29.5}}}]}